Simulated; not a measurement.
{"series": "Local modes of N_O–Zr_Al in α-Al₂O₃, by charge", "what_changes": "the charge", "about": "These values are gathered from the members' own records, and the series may have further members that aren't given here. A pair of members is compared in the methods that have both. The methods disagree on it if two put it in opposite orders, each by more than any stated margin, and it's otherwise too close to tell if one is within that margin. Signs are counted likewise. A percentage is null where the mean size is within the margin. Agreement between methods doesn't show that they're right.", "quantities": [{"quantity": "the harmonic wavenumber of the highest local vibrational mode of the defect's light atoms and their neighbours, in cm⁻¹", "methods_and_checks": ["Plane-wave PAW DFT in VASP, by finite displacements, in cells of 64 to 224 sites. Each method relaxes the defect itself, on one fixed lattice. A mode counts as local only outside the host's phonon bands, so a defect with none may still vibrate faster than one whose mode lies in a gap between them. Another method's value is for the mode that is highest in r²SCAN, though it may not be that method's own highest. It's r²SCAN's value times their ratio, which may be from a smaller cell or fewer k-points. A small v is a vacancy. For modes of heavier atoms, r²SCAN passed a check against 45 measured lines in semiconductors, with none in an oxide. It found no mode for one. Its harmonic values of the rest were 2.0% off on average and 9% at worst, and its changes between defects in one host were 8% off, with the right sign in 269 of the 270 that were over 3%. HSE06 was about 2% off, and PBEsol and RPBE 3 to 4% too low."], "members": [{"member": "-1", "note": "In r²SCAN it lies 5% above the host's phonon bands, but so near them that the longest longitudinal optical waves, which the cell lacks, may reach it. The light atom with the largest share is N (66%), which is nearest to Al at 1.82 Å and Al at 1.85 Å.", "r²SCAN": 918.0, "HSE06": 920.0, "PBEsol": 901.0, "RPBE": 913.0}, {"member": "0", "note": "In r²SCAN it lies 11% above the host's phonon bands. The light atom with the largest share is N (77%), which is nearest to Al at 1.83 Å and Al at 1.89 Å.", "r²SCAN": 976.0, "HSE06": 978.0, "PBEsol": 955.0, "RPBE": 966.0}], "agreement": {"margin": 10.0, "all methods": {"on_each_member's_sign": {"agree": 2, "disagree": 0}, "on_each_pair's_order": {"agree": 1, "disagree": 0}}, "HSE06 against r²SCAN": {"on_each_member's_sign": {"agree": 2, "disagree": 0}, "on_each_pair's_order": {"agree": 1, "disagree": 0}, "mean_difference": 2.0, "mean_absolute_difference_as_percent_of_the_mean_size": 0.2, "mean_absolute_difference_in_changes_between_members_as_percent_of_their_mean_size": 0.0}, "PBEsol against r²SCAN": {"on_each_member's_sign": {"agree": 2, "disagree": 0}, "on_each_pair's_order": {"agree": 1, "disagree": 0}, "mean_difference": -19.0, "mean_absolute_difference_as_percent_of_the_mean_size": 2.0, "mean_absolute_difference_in_changes_between_members_as_percent_of_their_mean_size": 6.9}, "RPBE against r²SCAN": {"on_each_member's_sign": {"agree": 2, "disagree": 0}, "on_each_pair's_order": {"agree": 1, "disagree": 0}, "mean_difference": -7.5, "mean_absolute_difference_as_percent_of_the_mean_size": 0.8, "mean_absolute_difference_in_changes_between_members_as_percent_of_their_mean_size": 8.6}}}]}